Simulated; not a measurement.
{"material": "P-6m2 TaN(10-10) on Ia-3 Lu₂O₃(110)", "family": "metals on semiconductors and insulators", "design": {"substrate": "Lu2O3", "film": "TaN P-6m2", "fit": 1}, "method": "One abrupt interface between two stoichiometric slabs in vacuum, at 0 K, with the film strained to the substrate. Indices are on the axes of each space group's standard setting. Each crystal was relaxed beforehand in r²SCAN+rVV10 in VASP. The learned potential PET-MAD ranked its faces and endings, and with D3 chose the arrangement, and but for magnetic metals and some other magnets set the film's thinning and inner displacements and each slab's far face, which DFT holds as they are. r²SCAN+rVV10 in our DFT code (PAW, 480 eV, dipole correction) relaxed up to 6 Å on each side of the interface, and the same atoms of each slab alone, for up to three pairs of endings. The values are those of the pair with the highest work of separation less the cost of its two cuts, which is the potential's less what the bare slabs gain in DFT. Band edges are those of the unstrained bulk crystals in HSE06, plus any spin–orbit shift from r²SCAN in VASP, lined up by the atoms' potentials in each slab's middle, and followed to the interface along any field there.", "check_against_measurements": {"summary": "The barriers were compared with published measurements on 249 pairs, whatever face was measured and with a pair's two barriers related by its measured gap, and were 0.45 eV off for electrons and 0.53 for holes (root mean square), with the largest misses on wide gaps. Their differences between two substrates under one metal beat predicting none, though for electrons only narrowly without the gaps of over 5 eV, but those between two metals on one substrate didn't: they were 0.44 eV off against 0.38, though 70% of those measured at 0.2 eV or more had the right sign. The works were compared with those of 62 pairs, mostly from liquid drops on ceramics or glass and then raised by 28% (the median by which the solid metals' calculated surface energies exceed their liquids' measured surface tensions), and were 0.76 J/m² too high on average, most of all on nitrides, SiC and diamond, and their differences were worse than predicting none (1.04 against 0.54 J/m²). The dipole is unchecked. Where two metals' barriers were calculated to differ by 0.65 eV or more, the measured difference was typically a third of that, so a ranking of metals is the calculation's, and may not hold in real contacts. The 25 electron barriers that were calculated at 0.6 eV or less, with 1.5 eV or more for holes, were 0.5 eV too low on average. About a fifth of the library was added after this comparison: most of its magnets, ordered alloys and semimetals, every crystal of over 24 atoms, and those with Pr, Nd or a noble gas. Eleven electron barriers with those metals, seven of them Cr's, were then 0.77 eV off, or 0.43 without Cr on BN, which was 2.2 eV too low. Three more were stopped unfinished.", "properties": {"electron barrier": {"bar": "missed, with an error in a change of substrate of 0.63 eV, against a bar of 0.40 and 1.31 for predicting no change", "least_change_taken_as_resolved": "0.65 eV"}, "hole barrier": {"bar": "missed, with an error in a change of substrate of 0.80 eV, against a bar of 0.40 and 1.71 for predicting no change", "least_change_taken_as_resolved": "0.8 eV"}}, "failed": {"a barrier's change between two metals on one substrate": "an error of 0.44 eV, against a bar of 0.40 and 0.38 for predicting no change", "work of separation": "an error in a change of 1.04 J/m², against a bar of 0.45 and 0.54 for predicting no change"}}, "warnings": ["The 4f electrons of Lu are held in the core, as for a trivalent atom, by pslibrary's PAW files with an added f projector that was set by agreement with VASP.", "Only those faces of Lu₂O₃ that have small cells were tried, so it may have one of lower energy.", "Nothing tests how far the two crystals would react in time, or whether this interface could be grown. Other faces, endings or oxygen contents can give very different values."], "caution": "Some of these results are doubtful; see the notes after them.", "substrate": {"formula": "Lu2O3", "space_group": "Ia-3", "face": "(110)", "cells_in_the_ending": 1, "outer_planes_before_relaxing": "Lu₃O₃, LuO₃ at 0.4 Å, LuO₃ at 1.8 Å, Lu₃O₂ at 2.2 Å", "on_the_relaxed_bare_face": "each element's outermost atom lies at a depth of 0.0 Å for O and 0.1 Å for Lu", "hse06_gap_eV": 5.72, "r2scan_rvv10_gap_without_spin_orbit_coupling_eV": 4.64, "spin_orbit_coupling_included": true, "bare_ionisation_energy_eV": 6.0, "bare_electron_affinity_eV": 0.29}, "film": {"formula": "TaN", "space_group": "P-6m2", "face": "(10-10)", "cells_in_the_ending": 1, "outer_planes_before_relaxing": "N, Ta at 0.8 Å, N at 2.5 Å", "on_the_relaxed_bare_face": "each element's outermost atom lies at a depth of 0.0 Å for N and 0.6 Å for Ta", "note": "The lattice lengths are the unstrained crystal's, and the bare levels the strained film's.", "bare_work_function_eV": 5.44}, "fit": "9 cells of TaN(10-10) on 1 of Lu₂O₃(110), with [1-21-9] along [1-1-1], in 74.1 Å² and 190 atoms; the film is strained by +0.9% and −3.3% in the plane and +0.4% along its normal", "values": {"electron_barrier_eV": 2.02, "hole_barrier_eV": 3.7, "work_of_separation_J_per_m2": 1.48, "shortest_distance_across_A": 1.87, "interface_dipole_eV": 3.13}, "standard_errors": {}, "definitions": {"electron_barrier_eV": "The substrate's conduction edge less the Fermi level.", "hole_barrier_eV": "The Fermi level less the substrate's valence edge.", "work_of_separation_J_per_m2": "The energy to part the interface into two relaxed slabs, with the film still strained.", "shortest_distance_across_A": "The shortest distance between an atom of the substrate and one of the film.", "interface_dipole_eV": "How far joining raises the film's levels against the substrate's, from where a common vacuum level puts them."}, "search": ["the learned potential PET-MAD, with D3's dispersion, relaxed 32 placings of 2 pairs of endings, and has a work of separation of 1.64 J/m² for this one", "Lu₂O₃ ends, before relaxing and in one cell of its face, in Lu₃O₃, LuO₃ at 0.4 Å, LuO₃ at 1.8 Å, Lu₃O₂ at 2.2 Å", "TaN ends, before relaxing and in one cell of its face, in N, Ta at 0.8 Å, N at 2.5 Å"], "other_endings": ["in the same DFT with Lu₂O₃ ending in LuO₃, Lu₃O₂ at 0.4 Å, O at 0.6 Å, Lu₃O₃ at 2.0 Å, which ranks 0.16 J/m² behind: electron barrier 2.01 eV, hole barrier 3.71 eV, dipole +2.94 eV and work of separation 1.32 J/m², with a bare ionisation energy of 6.21 eV for Lu₂O₃ and Ta–O nearest across (its joined cell's furthest atom, of Ta, moved 1.04 Å)"], "bonding": "shortest distance across 1.87 Å (Ta–O, the film's atom first); contacts within 1.17 times their covalent radii and 0.7 Å of both atoms' shortest: Ta–O 2.7 per nm² at 1.87–1.94 Å, N–Lu 8.1 per nm² at 2.40–2.86 Å", "structure": {"cell_A": [[8.868, 0.0, 0.0], [-2.956, 8.36, 0.0], [0.0, 0.0, 43.2]], "symbols": "O Lu O O Lu Lu O O Lu O Lu O O O Lu Lu O O O Lu O Lu O O Lu Lu O O Lu O Lu O O O Lu Lu O O O Lu O Lu O O Lu Lu O O Lu O Lu O O O Lu Lu O O O Lu O Lu O O Lu Lu O O Lu O Lu O O O Lu Lu O O O Lu O Lu O O Lu Lu O O Lu O Lu O O O Lu Lu O O O Lu Ta N Ta N Ta N Ta N Ta N Ta N Ta N Ta N Ta N Ta N Ta N Ta N Ta N Ta N Ta N Ta N Ta N Ta N Ta N Ta N Ta N Ta N Ta N Ta N Ta N Ta N Ta N Ta N Ta N Ta N Ta N Ta N Ta N Ta N Ta N Ta N Ta N Ta N Ta N Ta N Ta N Ta N Ta N Ta N Ta N", "substrate_atoms": 100, "positions_from_the_learned_potential_A": [[0.83, 4.13, 6.56], [4.18, 0.21, 6.79], [3.72, 2.29, 6.65], [6.44, 5.72, 6.79], [1.49, 2.15, 6.97], [4.46, 6.32, 7.0], [2.37, 6.75, 6.8], [8.2, 1.87, 7.15], [-1.2, 4.03, 7.14], [2.19, 0.01, 7.19], [1.67, 5.17, 8.23], [5.08, 7.59, 8.52], [5.08, 0.77, 8.57], [3.91, 5.05, 8.55], [4.25, 2.89, 8.65], [-1.66, 7.02, 8.56], [6.37, 3.28, 8.81], [2.0, 3.0, 8.84], [-0.44, 5.22, 8.8], [7.23, 1.23, 8.91], [-0.72, 8.26, 10.16], [4.23, 6.41, 10.29], [1.97, 6.21, 10.24], [-0.43, 2.23, 10.44], [-1.47, 4.19, 10.51], [1.47, 8.36, 10.52], [6.36, 6.13, 10.58], [3.94, 2.16, 10.74], [1.69, 1.96, 10.74], [6.63, 0.07, 10.85], [-1.28, 7.18, 12.09], [6.36, 3.13, 12.17], [3.93, 5.41, 12.18], [-0.45, 5.08, 12.26], [1.67, 5.5, 12.33], [7.59, 1.32, 12.33], [1.98, 3.36, 12.41], [0.83, 7.59, 12.49], [0.83, 0.77, 12.5], [4.24, 3.27, 12.57], [3.79, 8.36, 13.82], [7.19, 4.32, 13.9], [-2.25, 6.5, 13.91], [3.66, 1.77, 14.06], [4.43, 6.27, 14.14], [1.48, 2.09, 14.14], [-0.7, 2.41, 14.23], [2.25, 6.04, 14.38], [1.67, 8.22, 14.38], [5.08, 4.18, 14.46], [7.59, 0.91, 15.71], [2.12, 3.41, 15.79], [-0.83, 4.95, 15.8], [0.97, 0.82, 15.88], [-1.67, 7.04, 15.95], [4.24, 2.86, 15.95], [0.45, 7.46, 16.03], [4.94, 7.13, 16.11], [5.46, 1.05, 16.12], [1.28, 5.36, 16.19], [5.21, 4.09, 17.45], [1.28, 2.23, 17.52], [7.9, 2.05, 17.53], [2.51, 6.41, 17.68], [4.43, -0.0, 17.76], [-1.48, 4.18, 17.76], [3.4, 1.95, 17.85], [-1.98, 6.31, 18.0], [4.63, 6.13, 18.0], [0.7, 4.27, 18.08], [4.6, 2.99, 19.38], [0.44, 7.33, 19.45], [1.0, 1.21, 19.44], [5.45, 0.9, 19.53], [7.56, 1.28, 19.58], [1.67, 5.53, 19.57], [4.97, 7.51, 19.67], [6.75, 3.43, 19.77], [3.76, 4.94, 19.72], [-1.67, 7.43, 19.83], [0.87, 4.24, 21.15], [4.24, 0.17, 21.23], [3.63, 2.34, 21.27], [6.71, 5.95, 21.44], [1.46, 2.09, 21.36], [4.45, 6.2, 21.43], [2.3, 6.63, 21.47], [8.16, 1.78, 21.6], [-1.27, 3.97, 21.63], [2.08, 0.06, 21.85], [1.82, 5.15, 22.91], [5.02, 7.57, 22.98], [5.14, 0.77, 23.05], [3.84, 4.73, 22.87], [4.49, 2.81, 23.39], [-1.85, 7.16, 23.19], [6.49, 3.19, 23.17], [1.18, 3.02, 23.46], [-0.17, 5.79, 23.59], [7.13, 1.06, 23.44], [4.57, 1.21, 36.64], [2.76, 2.13, 35.79], [4.08, 2.6, 34.1], [2.27, 3.52, 33.25], [4.57, 1.2, 31.55], [2.76, 2.13, 30.71], [4.07, 2.6, 29.0], [2.29, 3.54, 28.2], [3.55, 3.99, 26.45], [2.85, 2.1, 25.61], [2.6, 6.78, 36.64], [0.79, 7.71, 35.79], [2.11, 8.17, 34.1], [3.25, 0.74, 33.25], [2.6, 6.78, 31.55], [0.79, 7.7, 30.71], [2.1, 8.16, 29.0], [3.24, 0.73, 28.14], [4.6, 1.2, 26.41], [0.79, 7.71, 25.71], [3.58, 3.99, 36.64], [1.77, 4.92, 35.79], [3.09, 5.38, 34.1], [1.28, 6.31, 33.25], [3.58, 3.99, 31.55], [1.78, 4.92, 30.71], [3.09, 5.38, 29.0], [1.31, 6.3, 28.19], [2.57, 6.75, 26.43], [1.85, 4.95, 25.5], [1.94, 0.28, 36.64], [0.13, 1.21, 35.79], [1.45, 1.67, 34.1], [-0.36, 2.6, 33.25], [1.94, 0.27, 31.55], [0.14, 1.2, 30.71], [1.45, 1.69, 28.98], [-0.38, 2.58, 28.24], [1.01, 2.97, 25.3], [0.13, 1.15, 25.56], [-0.03, 5.85, 36.64], [-1.84, 6.78, 35.79], [-0.52, 7.24, 34.1], [-2.33, 8.17, 33.25], [-0.03, 5.85, 31.55], [-1.84, 6.78, 30.71], [-0.51, 7.22, 28.98], [-2.31, 8.17, 28.12], [1.97, 0.27, 26.39], [-1.87, 6.81, 25.59], [0.96, 3.06, 36.64], [-0.85, 3.99, 35.79], [0.46, 4.45, 34.1], [-1.34, 5.38, 33.25], [0.96, 3.06, 31.55], [-0.85, 3.99, 30.71], [0.47, 4.45, 28.98], [-1.37, 5.37, 28.2], [-0.04, 5.84, 25.49], [-0.8, 3.95, 25.74], [5.23, 7.71, 36.64], [6.37, 0.28, 35.79], [7.69, 0.74, 34.1], [5.88, 1.67, 33.25], [5.23, 7.7, 31.55], [6.38, 0.27, 30.71], [7.7, 0.74, 29.0], [5.89, 1.66, 28.17], [7.27, 2.17, 26.49], [6.41, 0.3, 25.73], [6.21, 4.92, 36.64], [4.4, 5.85, 35.79], [5.72, 6.31, 34.1], [3.91, 7.24, 33.25], [6.21, 4.92, 31.55], [4.4, 5.85, 30.71], [5.73, 6.31, 29.0], [3.91, 7.24, 28.16], [5.21, 7.69, 26.39], [4.41, 5.83, 25.82], [7.2, 2.13, 36.64], [5.39, 3.06, 35.79], [6.7, 3.53, 34.1], [4.9, 4.45, 33.25], [7.2, 2.13, 31.55], [5.39, 3.06, 30.71], [6.71, 3.52, 29.01], [4.9, 4.45, 28.18], [6.23, 4.92, 26.45], [5.38, 3.07, 25.76]], "relaxed_positions_A": [[0.83, 4.13, 6.56], [4.18, 0.21, 6.79], [3.72, 2.29, 6.65], [6.44, 5.72, 6.79], [1.49, 2.15, 6.97], [4.46, 6.32, 7.0], [2.37, 6.75, 6.8], [8.2, 1.87, 7.15], [-1.2, 4.03, 7.14], [2.19, 0.01, 7.19], [1.67, 5.17, 8.23], [5.08, 7.59, 8.52], [5.08, 0.77, 8.57], [3.91, 5.05, 8.55], [4.25, 2.89, 8.65], [-1.66, 7.02, 8.56], [6.37, 3.28, 8.81], [2.0, 3.0, 8.84], [-0.44, 5.22, 8.8], [7.23, 1.23, 8.91], [-0.72, 8.26, 10.16], [4.23, 6.41, 10.29], [1.97, 6.21, 10.24], [-0.43, 2.23, 10.44], [-1.47, 4.19, 10.51], [1.47, 8.36, 10.52], [6.36, 6.13, 10.58], [3.94, 2.16, 10.74], [1.69, 1.96, 10.74], [6.63, 0.07, 10.85], [-1.28, 7.18, 12.09], [6.36, 3.13, 12.17], [3.93, 5.41, 12.18], [-0.45, 5.08, 12.26], [1.67, 5.5, 12.33], [7.59, 1.32, 12.33], [1.98, 3.36, 12.41], [0.83, 7.59, 12.49], [0.83, 0.77, 12.5], [4.24, 3.27, 12.57], [3.79, 8.36, 13.82], [7.19, 4.32, 13.9], [-2.25, 6.5, 13.91], [3.66, 1.77, 14.06], [4.43, 6.27, 14.14], [1.48, 2.09, 14.14], [-0.7, 2.41, 14.23], [2.25, 6.04, 14.38], [1.67, 8.22, 14.38], [5.08, 4.18, 14.46], [7.59, 0.91, 15.71], [2.12, 3.41, 15.79], [-0.83, 4.95, 15.8], [0.97, 0.82, 15.88], [-1.67, 7.04, 15.95], [4.24, 2.86, 15.95], [0.45, 7.46, 16.03], [4.94, 7.13, 16.11], [5.46, 1.05, 16.12], [1.28, 5.36, 16.19], [5.21, 4.09, 17.45], [1.28, 2.23, 17.52], [7.9, 2.05, 17.53], [2.51, 6.41, 17.68], [4.43, 0.0, 17.76], [-1.48, 4.18, 17.76], [3.4, 1.95, 17.85], [-1.98, 6.31, 18.0], [4.63, 6.13, 18.0], [0.7, 4.27, 18.08], [4.61, 2.99, 19.36], [0.44, 7.33, 19.43], [0.99, 1.21, 19.41], [5.45, 0.9, 19.5], [7.57, 1.28, 19.56], [1.69, 5.53, 19.56], [4.97, 7.51, 19.65], [6.75, 3.42, 19.74], [3.78, 4.95, 19.69], [-1.68, 7.45, 19.81], [0.88, 4.23, 21.1], [4.23, 0.17, 21.19], [3.62, 2.31, 21.2], [6.69, 5.94, 21.37], [1.46, 2.09, 21.34], [4.43, 6.2, 21.4], [2.29, 6.62, 21.42], [8.18, 1.8, 21.54], [-1.25, 3.98, 21.58], [2.08, 0.05, 21.78], [1.8, 5.13, 22.86], [5.05, 7.58, 22.91], [5.18, 0.81, 22.95], [3.82, 4.72, 22.78], [4.52, 2.83, 23.3], [-1.82, 7.12, 23.11], [6.51, 3.19, 23.11], [1.21, 3.0, 23.38], [-0.15, 5.81, 23.55], [7.17, 1.07, 23.35], [4.57, 1.2, 36.53], [2.76, 2.13, 35.69], [4.08, 2.6, 33.99], [2.27, 3.52, 33.14], [4.57, 1.2, 31.45], [2.76, 2.13, 30.6], [4.07, 2.6, 28.91], [2.3, 3.55, 28.09], [3.58, 4.0, 26.39], [2.87, 2.12, 25.53], [2.6, 6.78, 36.53], [0.79, 7.71, 35.69], [2.11, 8.17, 33.99], [3.25, 0.74, 33.14], [2.6, 6.77, 31.45], [0.79, 7.7, 30.6], [2.11, 8.16, 28.9], [3.24, 0.74, 28.03], [4.61, 1.2, 26.33], [0.82, 7.74, 25.62], [3.58, 3.99, 36.53], [1.77, 4.92, 35.69], [3.09, 5.38, 33.99], [1.28, 6.31, 33.14], [3.58, 3.99, 31.45], [1.78, 4.92, 30.6], [3.09, 5.38, 28.91], [1.31, 6.3, 28.06], [2.6, 6.77, 26.35], [1.88, 4.96, 25.41], [1.94, 0.28, 36.53], [0.13, 1.2, 35.69], [1.45, 1.67, 33.99], [-0.36, 2.59, 33.14], [1.94, 0.27, 31.45], [0.14, 1.2, 30.6], [1.45, 1.68, 28.86], [-0.4, 2.58, 28.15], [1.03, 2.98, 25.25], [0.11, 1.16, 25.46], [-0.03, 5.85, 36.53], [-1.84, 6.78, 35.69], [-0.52, 7.24, 33.99], [-2.33, 8.17, 33.14], [-0.03, 5.85, 31.45], [-1.84, 6.77, 30.6], [-0.51, 7.23, 28.85], [-2.3, 8.18, 28.01], [1.97, 0.28, 26.3], [-1.88, 6.82, 25.49], [0.96, 3.06, 36.53], [-0.85, 3.99, 35.69], [0.46, 4.45, 33.99], [-1.34, 5.38, 33.14], [0.96, 3.06, 31.45], [-0.85, 3.99, 30.6], [0.47, 4.45, 28.87], [-1.38, 5.37, 28.11], [-0.02, 5.88, 25.49], [-0.77, 3.97, 25.7], [5.23, 7.71, 36.53], [6.37, 0.28, 35.69], [7.69, 0.74, 33.99], [5.88, 1.67, 33.14], [5.23, 7.7, 31.45], [6.38, 0.27, 30.6], [7.69, 0.74, 28.92], [5.89, 1.67, 28.06], [7.28, 2.17, 26.44], [6.42, 0.32, 25.66], [6.21, 4.92, 36.53], [4.4, 5.85, 35.69], [5.72, 6.31, 33.99], [3.91, 7.24, 33.14], [6.21, 4.92, 31.45], [4.4, 5.85, 30.6], [5.73, 6.31, 28.91], [3.91, 7.24, 28.05], [5.23, 7.7, 26.31], [4.43, 5.84, 25.74], [7.2, 2.13, 36.53], [5.39, 3.06, 35.69], [6.7, 3.52, 33.99], [4.9, 4.45, 33.14], [7.2, 2.13, 31.45], [5.39, 3.06, 30.6], [6.7, 3.53, 28.93], [4.9, 4.46, 28.07], [6.25, 4.93, 26.37], [5.39, 3.08, 25.69]], "largest_force_eV_per_A": 0.06}, "notes_on_the_results": {"known_limit": "Against measurements of liquid metals on crystals with a gap, this method's works of separation did worse than predicting no change. They are those of ideal, clean faces, and can be many times the measured ones, above all on diamond, SiC and nitrides. Where our DFT code holds a lanthanide's 4f shell in the core, it uses pslibrary's PAW files with an added f projector. That projector was set by agreement with VASP, so a repeat in VASP isn't wholly independent. "}, "run_times": ["structure search with the learned potential PET-MAD and D3 (190 atoms): 329 s on 16 vCPUs (AMD EPYC).", "r²SCAN+rVV10 potentials and edges of a bulk crystal in our DFT code (40 atoms): 13 s on 16 vCPUs (AMD EPYC).", "HSE06 band edges of a bulk crystal in our DFT code (40 atoms): 102 s on 60 vCPUs (AMD EPYC).", "r²SCAN+rVV10 relaxation of a slab in our DFT code, 4 runs (100 to 190 atoms): 180 to 2,409 s each on 16 vCPUs (AMD EPYC).", "r²SCAN+rVV10 single point of a slab in our DFT code, 4 runs (100 to 190 atoms): 248 to 4,073 s each on 16 vCPUs (AMD EPYC).", "r²SCAN+rVV10 relaxation of a slab in our DFT code (90 atoms): 42 s on 16 vCPUs (AMD EPYC).", "r²SCAN+rVV10 single point of a slab in our DFT code (90 atoms): 74 s on 16 vCPUs (AMD EPYC)."]}